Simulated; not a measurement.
{"formula": "La4Sn2Bi", "space_group": "I-42d", "property": "Bader charges", "method": {"name": "r²SCAN, with Bader's analysis of the density", "program": "our DFT code", "known_error": "In our tests on over 100 crystals, our DFT code's and VASP's mean charges of an element differed by 0.01 e in the median, and by about 0.3 e at most, in perchlorates, where our DFT code's match a calculation with all the electrons."}, "notes": ["A Bader charge is not an oxidation state: in a salt it's usually smaller, and in an alloy it also counts how the atoms share the space.", "Our own script averages the atoms' charges, and gives any maximum of the density on a bond between two like atoms of a non-metal or metalloid to those atoms.", "Electrons between the atoms, as in an electride, count as an atom's unless the density has a maximum there.", "The values leave out spin–orbit coupling."], "caution": "The crystal's structure or ground state is in some doubt; see the notes after the results.", "values": {"mean_charges_e": {"La": 1.34, "Sn": -1.86, "Bi": -1.65}, "mean_basin_volumes_Å3": {"La": 26.6, "Sn": 44.2, "Bi": 44.9}}, "structure": {"cell": {"a": 9.863, "c": 9.858}, "sites": [["La", "16e", 0.0715, 0.1785, 0.309], ["Sn", "8d", 0.3729, 0.25, 0.125], ["Bi", "4a", 0, 0, 0]], "relaxed_in": "r²SCAN", "starting_structure": "a guess, made by putting other elements into another crystal's structure, and relaxing or resizing it with learned potentials"}, "ground_state": {"method": "r²SCAN", "program": "our DFT code", "energy_above_hull_meV_per_atom": 3, "magnetic_order": "ferromagnetic", "kind_of_order_is_decided_in_this_method": false}, "notes_on_the_results": {"notes": ["The remaining notes are on the crystal's structure and ground state.", "The magnetic order is undecided, since the lowest states are too close to rank with confidence. DFT often gives a metal weak moments that the real one lacks, so this one's may not be real."]}, "run_times": {"this_property": ["Our DFT code, r²SCAN single point with Bader charges (14 atoms, 192 k-points, spin-polarised): 71 s on 16 vCPUs (AMD EPYC)."]}}